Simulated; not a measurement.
{"material": "I23 Bi₁₂SiO₂₀(110) on Fd-3m C(110)", "family": "junctions of semiconductors and insulators", "design": {"substrate": "C", "film": "Bi12SiO20", "fit": 1}, "method": "One abrupt interface between two stoichiometric slabs in vacuum, at 0 K, with the film strained to the substrate. Indices are on the axes of each space group's standard setting. Each crystal was relaxed beforehand in r²SCAN+rVV10 in VASP. The learned potential PET-MAD ranked its faces and endings, and with D3 chose the arrangement, and but for magnetic metals and some other magnets set the film's thinning and inner displacements and each slab's far face, which DFT holds as they are. r²SCAN+rVV10 in our DFT code (PAW, 480 eV, dipole correction) relaxed up to 6 Å on each side of the interface, and the same atoms of each slab alone, for up to three pairs of endings. The values are those of the pair with the highest work of separation less the cost of its two cuts, which is the potential's less what the bare slabs gain in DFT. Band edges are those of the unstrained bulk crystals in HSE06, plus any spin–orbit shift, lined up by the atoms' potentials in each slab's middle, and followed to the interface along any field there. The spin–orbit shifts of Bi₁₂SiO₂₀ are HSE06's own, on that build. They're how far the whole zone's edges move, against the mean potential, when the coupling is turned on.", "check_against_measurements": {"summary": "The valence offsets were compared with published measurements on 103 pairs, whatever face was measured, and the conduction offsets on 40, many of them derived from measured gaps. They were 0.91 and 0.93 eV off (root mean square). Half of the valence offsets were within 0.38 eV, but 19 missed by over 1 eV, and the worst by 3.9 eV. Sorted afterwards, those with a face that is said to be made neutral by a partly filled plane, or with a warning of a field, did no better than predicting no change, and those with a gap of over 6 eV were about 1.2 eV off. The work and the dipole are unchecked. About a fifth of the library was added after this comparison: most of its magnets, ordered alloys and semimetals, every crystal of over 24 atoms, and those with Pr, Nd or a noble gas.", "properties": {"valence offset": {"bar": "missed, with a mean error in a change of 0.92 eV, against a bar of 0.35 and 1.76 for predicting no change", "least_change_taken_as_resolved": "0.95 eV"}, "conduction offset": {"bar": "missed, with a mean error in a change of 0.70 eV, against a bar of 0.35 and 1.42 for predicting no change", "least_change_taken_as_resolved": "0.95 eV"}}}, "known_limit": "Our DFT code often warns that a k-mesh, which is shifted off Γ, lacks the crystal's symmetry. For 107 bulk crystals with that warning, the HSE06 gaps were within 0.1 eV of VASP's. Its effect on the slabs is untested.", "warnings": ["Only those faces of Bi₁₂SiO₂₀ that have small cells were tried, so it may have one of lower energy.", "Nothing tests how far the two crystals would react in time, or whether this interface could be grown. Other faces, endings or oxygen contents can give very different values."], "caution": "Some of these results are doubtful; see the notes after them.", "substrate": {"formula": "C", "space_group": "Fd-3m", "lattice_lengths_A": [3.559, 3.559, 3.559], "face": "(110)", "cells_in_the_ending": 1, "outer_planes_before_relaxing": "C₂, C₂ at 1.3 Å, C₂ at 2.5 Å", "hse06_gap_eV": 5.3, "r2scan_rvv10_gap_without_spin_orbit_coupling_eV": 4.34, "spin_orbit_coupling_included": false, "bare_ionisation_energy_eV": null, "bare_electron_affinity_eV": null}, "film": {"formula": "Bi12SiO20", "space_group": "I23", "lattice_lengths_A": [10.07, 10.07, 10.07], "face": "(110)", "cells_in_the_ending": 1, "outer_planes_before_relaxing": "Bi, O₄ at 0.9 Å, Bi₂ at 1.3 Å, O₂ at 1.9 Å (the cut goes through a plane of Bi₂, and leaves it partly filled, with Bi)", "on_the_relaxed_bare_face": "each element's outermost atom lies at a depth of 0.0 Å for Bi, 0.3 Å for O and 3.3 Å for Si", "note": "The lattice lengths are the unstrained crystal's, and the bare levels the strained film's.", "hse06_gap_eV": 3.2, "r2scan_rvv10_gap_without_spin_orbit_coupling_eV": 2.82, "spin_orbit_coupling_included": true, "bare_ionisation_energy_eV": null, "bare_electron_affinity_eV": null}, "fit": "1 cell of Bi₁₂SiO₂₀(110) on 8 of C(110), with [1-11] along [1-1-2], in 71.6 Å² and 291 atoms; the film is strained by +0.0% and +0.0% in the plane and +0.2% along its normal", "values": {"valence_offset_eV": null, "conduction_offset_eV": null, "work_of_separation_J_per_m2": null, "shortest_distance_across_A": 1.35, "interface_dipole_eV": null, "alignment": null}, "standard_errors": {}, "definitions": {"valence_offset_eV": "The film's valence edge less the substrate's.", "conduction_offset_eV": "The film's conduction edge less the substrate's.", "work_of_separation_J_per_m2": "The energy to part the interface into two relaxed slabs, with the film still strained.", "shortest_distance_across_A": "The shortest distance between an atom of the substrate and one of the film.", "interface_dipole_eV": "How far joining raises the film's levels against the substrate's, from where a common vacuum level puts them."}, "search": ["C ends, before relaxing and in one cell of its face, in C₂, C₂ at 1.3 Å, C₂ at 2.5 Å", "Bi₁₂SiO₂₀ ends, before relaxing and in one cell of its face, in Bi, O₄ at 0.9 Å, Bi₂ at 1.3 Å, O₂ at 1.9 Å (the cut goes through a plane of Bi₂, and leaves it partly filled, with Bi)", "the far face of C, away from the interface, is capped with hydrogen, which the count of atoms includes", "Bi₁₂SiO₂₀ is chiral, and the search may have laid it in either hand"], "other_endings": [], "bonding": "shortest distance across 1.35 Å (O–C, the film's atom first); contacts within 1.17 times their covalent radii and 0.7 Å of both atoms' shortest: O–C 1.4 per nm² at 1.35 Å, Bi–C 2.8 per nm² at 2.46–2.58 Å", "structure": {"cell_A": [[5.033, 7.118, 0.0], [-5.033, 7.118, 0.0], [0.0, 0.0, 50.4]], "symbols": "C C C C C C C C C C C C C C C C C C C C C C H H C C C C C C C C C C C C C C C C C C C C C C H H C C C C C C C C C C C C C C C C C C C C C C H H C C C C C C C C C C C C C C C C C C C C C C H H C C C C C C C C C C C C C C C C C C C C C C H H C C C C C C C C C C C C C C C C C C C C C C H H C C C C C C C C C C C C C C C C C C C C C C H H C C C C C C C C C C C C C C C C C C C C C C H H Bi O O O O Bi Bi O O O Bi Bi Bi O Si O O O O O Bi Bi Bi O O O Bi Bi O O O O Bi Bi O O O O Bi Bi O O O Bi Bi Bi O Si O O O O O Bi Bi Bi O O O Bi Bi O O O O Bi Bi O O O O Bi Bi O O O Bi Bi Bi O Si O O O O O Bi Bi Bi O O O Bi Bi O O O O Bi", "substrate_atoms": 192, "positions_from_the_learned_potential_A": [[-1.26, 6.21, 8.0], [-2.52, 5.36, 8.0], [-2.52, 4.44, 9.23], [-1.26, 3.56, 9.23], [-1.26, 6.23, 10.48], [-2.52, 5.34, 10.48], [-2.52, 4.45, 11.74], [-1.26, 3.56, 11.74], [-1.26, 6.23, 12.99], [-2.52, 5.34, 12.99], [-2.52, 4.45, 14.25], [-1.26, 3.56, 14.25], [-1.26, 6.23, 15.51], [-2.52, 5.34, 15.51], [-2.52, 4.45, 16.77], [-1.26, 3.56, 16.77], [-1.26, 6.24, 18.03], [-2.51, 5.34, 18.02], [-2.52, 4.41, 19.31], [-1.26, 3.57, 19.3], [-1.27, 6.12, 20.44], [-2.5, 5.43, 20.35], [-1.26, 6.81, 7.09], [-2.52, 4.76, 7.09], [-1.26, 9.77, 8.0], [-2.52, 8.91, 8.0], [-2.52, 8.0, 9.23], [-1.26, 7.12, 9.23], [-1.26, 9.79, 10.48], [-2.52, 8.9, 10.48], [-2.52, 8.01, 11.74], [-1.26, 7.12, 11.74], [-1.26, 9.79, 12.99], [-2.52, 8.9, 12.99], [-2.52, 8.01, 14.25], [-1.26, 7.12, 14.25], [-1.26, 9.79, 15.51], [-2.52, 8.9, 15.51], [-2.52, 8.01, 16.77], [-1.26, 7.12, 16.77], [-1.25, 9.77, 18.02], [-2.52, 8.89, 18.02], [-2.52, 7.99, 19.3], [-1.26, 7.15, 19.33], [-1.27, 9.67, 20.34], [-2.52, 8.98, 20.49], [-1.26, 10.37, 7.09], [-2.52, 8.31, 7.09], [1.26, 2.65, 8.0], [-0.0, 1.8, 8.0], [-0.0, 0.89, 9.23], [-3.78, 7.12, 9.23], [1.26, 2.67, 10.48], [0.0, 1.78, 10.48], [0.0, 0.89, 11.74], [-3.77, 7.12, 11.74], [1.26, 2.67, 12.99], [0.0, 1.78, 12.99], [-0.0, 0.89, 14.25], [-3.77, 7.12, 14.25], [1.26, 2.67, 15.51], [0.0, 1.78, 15.51], [0.0, 0.89, 16.77], [-3.77, 7.12, 16.77], [1.26, 2.67, 18.02], [0.0, 1.77, 18.02], [-0.0, 0.86, 19.3], [-3.77, 7.13, 19.28], [1.27, 2.56, 20.33], [0.01, 1.88, 20.47], [1.26, 3.25, 7.09], [-0.0, 1.2, 7.09], [1.26, 6.21, 8.0], [-0.0, 5.36, 8.0], [-0.0, 4.44, 9.23], [1.26, 3.56, 9.23], [1.26, 6.23, 10.48], [0.0, 5.34, 10.48], [0.0, 4.45, 11.74], [1.26, 3.56, 11.74], [1.26, 6.23, 12.99], [0.0, 5.34, 12.99], [-0.0, 4.45, 14.25], [1.26, 3.56, 14.25], [1.26, 6.23, 15.51], [0.0, 5.34, 15.51], [0.0, 4.45, 16.77], [1.26, 3.56, 16.77], [1.26, 6.24, 18.03], [-0.01, 5.35, 18.02], [-0.01, 4.42, 19.31], [1.26, 3.6, 19.3], [1.25, 6.11, 20.44], [-0.02, 5.45, 20.35], [1.26, 6.81, 7.09], [-0.0, 4.76, 7.09], [1.26, 9.77, 8.0], [-0.0, 8.91, 8.0], [-0.0, 8.0, 9.23], [1.26, 7.12, 9.23], [1.26, 9.79, 10.48], [0.0, 8.9, 10.48], [0.0, 8.01, 11.74], [1.26, 7.12, 11.74], [1.26, 9.79, 12.99], [0.0, 8.9, 12.99], [-0.0, 8.01, 14.25], [1.26, 7.12, 14.25], [1.26, 9.79, 15.51], [0.0, 8.9, 15.51], [0.0, 8.01, 16.77], [1.26, 7.12, 16.77], [1.25, 9.78, 18.02], [0.0, 8.89, 18.03], [-0.0, 7.99, 19.33], [1.25, 7.15, 19.34], [1.25, 9.69, 20.36], [-0.0, 9.02, 20.46], [1.26, 10.37, 7.09], [-0.0, 8.31, 7.09], [-3.77, 6.21, 8.0], [-0.0, 12.47, 8.0], [-0.0, 11.56, 9.23], [1.26, 10.68, 9.23], [-3.78, 6.23, 10.48], [0.0, 12.45, 10.48], [-0.0, 11.57, 11.74], [1.26, 10.68, 11.74], [-3.77, 6.23, 12.99], [0.0, 12.46, 12.99], [-0.0, 11.57, 14.25], [1.26, 10.68, 14.25], [-3.77, 6.23, 15.51], [0.0, 12.46, 15.51], [-0.0, 11.57, 16.77], [1.26, 10.68, 16.77], [-3.77, 6.23, 18.02], [0.0, 12.46, 18.01], [-0.01, 11.55, 19.28], [1.25, 10.7, 19.3], [-3.78, 6.1, 20.44], [0.01, 12.52, 20.38], [-3.78, 6.81, 7.09], [-0.0, 11.87, 7.09], [3.77, 6.21, 8.0], [2.52, 5.36, 8.0], [2.52, 4.44, 9.23], [-1.26, 10.68, 9.23], [3.77, 6.23, 10.48], [2.52, 5.34, 10.48], [2.52, 4.45, 11.74], [-1.26, 10.68, 11.74], [3.77, 6.23, 12.99], [2.52, 5.34, 12.99], [2.52, 4.45, 14.25], [-1.26, 10.68, 14.25], [3.77, 6.23, 15.51], [2.52, 5.34, 15.51], [2.52, 4.45, 16.77], [-1.26, 10.68, 16.77], [3.77, 6.23, 18.03], [2.51, 5.35, 18.02], [2.51, 4.44, 19.31], [-1.27, 10.71, 19.3], [3.77, 6.15, 20.62], [2.48, 5.43, 20.4], [3.77, 6.81, 7.09], [2.52, 4.76, 7.09], [-1.26, 2.65, 8.0], [2.52, 8.91, 8.0], [2.52, 8.0, 9.23], [3.77, 7.12, 9.23], [-1.26, 2.67, 10.48], [2.52, 8.9, 10.48], [2.52, 8.01, 11.74], [3.77, 7.12, 11.74], [-1.26, 2.67, 12.99], [2.52, 8.9, 12.99], [2.52, 8.01, 14.25], [3.77, 7.12, 14.25], [-1.26, 2.67, 15.51], [2.52, 8.9, 15.51], [2.52, 8.01, 16.77], [3.77, 7.12, 16.77], [-1.25, 2.65, 18.01], [2.52, 8.89, 18.03], [2.52, 7.98, 19.32], [3.77, 7.12, 19.3], [-1.24, 2.55, 20.34], [2.52, 8.98, 20.54], [-1.26, 3.25, 7.09], [2.52, 8.31, 7.09], [0.56, 12.37, 43.31], [3.44, 6.03, 43.03], [-4.17, 7.19, 42.72], [-1.51, 9.27, 42.63], [3.31, 9.17, 42.51], [2.61, 4.15, 42.16], [-0.88, 3.99, 42.12], [-2.81, 4.74, 41.96], [-0.38, 11.51, 41.52], [-0.1, 6.17, 41.25], [4.07, 7.56, 41.51], [-2.24, 7.76, 41.4], [0.8, 9.61, 41.02], [1.12, 2.0, 40.87], [0.92, 6.23, 39.99], [-1.01, 9.04, 39.93], [-1.01, 3.5, 40.03], [1.99, 4.94, 40.1], [1.81, 7.61, 39.97], [1.16, 10.59, 39.15], [0.83, 2.7, 38.94], [-2.23, 4.91, 38.86], [-0.8, 12.22, 38.63], [0.09, 6.12, 38.58], [-0.38, 0.98, 38.36], [-2.74, 7.95, 38.11], [-0.78, 8.63, 37.81], [2.73, 8.4, 37.61], [-1.58, 10.66, 37.47], [-1.49, 3.74, 37.28], [0.85, 12.51, 37.23], [2.97, 6.25, 37.18], [1.13, 5.21, 36.47], [-3.91, 7.26, 36.37], [-2.07, 6.25, 35.67], [0.83, 7.1, 35.62], [3.52, 8.77, 35.56], [-1.57, 8.95, 35.39], [-2.29, 4.08, 35.23], [-0.78, 11.01, 35.01], [2.32, 4.6, 34.7], [-0.36, 4.41, 34.51], [0.03, 13.34, 34.2], [-0.84, 7.39, 34.21], [2.81, 7.6, 33.99], [0.84, 2.64, 33.87], [1.11, 8.99, 33.71], [-4.06, 6.25, 32.85], [-1.01, 1.94, 32.85], [-1.01, 10.56, 32.86], [-3.06, 4.93, 32.85], [-3.15, 7.62, 32.84], [1.12, 3.48, 31.98], [0.82, 9.86, 31.83], [2.8, 4.91, 31.7], [-0.85, 5.11, 31.51], [0.03, 13.33, 31.5], [-0.36, 8.1, 31.19], [2.32, 7.91, 31.0], [-0.78, 1.51, 30.67], [-2.31, 8.4, 30.47], [-1.58, 3.54, 30.33], [-1.49, 10.86, 30.14], [0.85, 5.39, 30.09], [-2.07, 6.25, 30.04], [1.13, 12.33, 29.33], [1.13, 7.26, 29.23], [2.96, 6.25, 28.54], [-4.2, 7.1, 28.49], [-1.51, 8.77, 28.43], [3.46, 8.95, 28.25], [2.74, 4.08, 28.09], [-0.78, 3.89, 27.88], [-2.72, 4.58, 27.58], [-0.39, 11.5, 27.27], [-0.0, 6.23, 27.17], [4.14, 7.4, 27.05], [-2.25, 7.59, 26.85], [0.91, 9.72, 26.83], [1.2, 1.96, 26.54], [0.93, 6.27, 25.81], [-0.86, 8.95, 25.76], [-0.98, 3.42, 25.73], [1.82, 4.87, 25.78], [1.92, 7.57, 25.88], [1.09, 10.63, 24.93], [0.9, 2.96, 24.73], [-2.14, 4.81, 24.37], [-0.67, 11.97, 24.52], [-0.03, 6.32, 24.49], [-0.45, 1.09, 23.88], [-2.63, 7.83, 24.04], [-0.7, 8.5, 23.66], [2.7, 8.55, 22.96], [-1.54, 10.51, 23.41], [-1.65, 3.45, 22.87], [0.93, 12.6, 23.25], [3.81, 6.79, 21.83], [-4.06, 7.43, 22.43]], "relaxed_positions_A": [[-1.26, 6.21, 8.0], [-2.52, 5.36, 8.0], [-2.52, 4.44, 9.23], [-1.26, 3.56, 9.23], [-1.26, 6.23, 10.48], [-2.52, 5.34, 10.48], [-2.52, 4.45, 11.74], [-1.26, 3.56, 11.74], [-1.26, 6.23, 12.99], [-2.52, 5.34, 12.99], [-2.52, 4.45, 14.25], [-1.26, 3.56, 14.25], [-1.26, 6.23, 15.51], [-2.52, 5.34, 15.51], [-2.52, 4.45, 16.77], [-1.26, 3.56, 16.77], [-1.25, 6.23, 18.02], [-2.51, 5.35, 18.02], [-2.51, 4.42, 19.31], [-1.25, 3.58, 19.3], [-1.26, 6.12, 20.4], [-2.5, 5.43, 20.37], [-1.26, 6.81, 7.09], [-2.52, 4.76, 7.09], [-1.26, 9.77, 8.0], [-2.52, 8.91, 8.0], [-2.52, 8.0, 9.23], [-1.26, 7.12, 9.23], [-1.26, 9.79, 10.48], [-2.52, 8.9, 10.48], [-2.52, 8.01, 11.74], [-1.26, 7.12, 11.74], [-1.26, 9.79, 12.99], [-2.52, 8.9, 12.99], [-2.52, 8.01, 14.25], [-1.26, 7.12, 14.25], [-1.26, 9.79, 15.51], [-2.52, 8.9, 15.51], [-2.52, 8.01, 16.77], [-1.26, 7.12, 16.77], [-1.26, 9.78, 18.02], [-2.52, 8.9, 18.03], [-2.52, 7.98, 19.32], [-1.26, 7.15, 19.32], [-1.26, 9.71, 20.36], [-2.52, 9.01, 20.41], [-1.26, 10.37, 7.09], [-2.52, 8.31, 7.09], [1.26, 2.65, 8.0], [-0.0, 1.8, 8.0], [-0.0, 0.89, 9.23], [-3.78, 7.12, 9.23], [1.26, 2.67, 10.48], [0.0, 1.78, 10.48], [0.0, 0.89, 11.74], [-3.77, 7.12, 11.74], [1.26, 2.67, 12.99], [0.0, 1.78, 12.99], [0.0, 0.89, 14.25], [-3.77, 7.12, 14.25], [1.26, 2.67, 15.51], [0.0, 1.78, 15.51], [0.0, 0.89, 16.77], [-3.77, 7.12, 16.77], [1.26, 2.67, 18.03], [0.0, 1.77, 18.02], [0.0, 0.83, 19.32], [-3.77, 7.13, 19.3], [1.27, 2.59, 20.36], [0.01, 1.87, 20.42], [1.26, 3.25, 7.09], [-0.0, 1.2, 7.09], [1.26, 6.21, 8.0], [-0.0, 5.36, 8.0], [-0.0, 4.44, 9.23], [1.26, 3.56, 9.23], [1.26, 6.23, 10.48], [0.0, 5.34, 10.48], [0.0, 4.45, 11.74], [1.26, 3.56, 11.74], [1.26, 6.23, 12.99], [0.0, 5.34, 12.99], [0.0, 4.45, 14.25], [1.26, 3.56, 14.25], [1.26, 6.23, 15.51], [0.0, 5.34, 15.51], [0.0, 4.45, 16.77], [1.26, 3.56, 16.77], [1.26, 6.23, 18.03], [0.0, 5.35, 18.02], [-0.0, 4.41, 19.31], [1.26, 3.61, 19.31], [1.24, 6.12, 20.46], [-0.01, 5.44, 20.37], [1.26, 6.81, 7.09], [-0.0, 4.76, 7.09], [1.26, 9.77, 8.0], [-0.0, 8.91, 8.0], [-0.0, 8.0, 9.23], [1.26, 7.12, 9.23], [1.26, 9.79, 10.48], [0.0, 8.9, 10.48], [0.0, 8.01, 11.74], [1.26, 7.12, 11.74], [1.26, 9.79, 12.99], [0.0, 8.9, 12.99], [0.0, 8.01, 14.25], [1.26, 7.12, 14.25], [1.26, 9.79, 15.51], [0.0, 8.9, 15.51], [0.0, 8.01, 16.77], [1.26, 7.12, 16.77], [1.26, 9.78, 18.03], [0.01, 8.9, 18.03], [-0.0, 7.98, 19.34], [1.25, 7.15, 19.34], [1.25, 9.71, 20.37], [-0.0, 9.03, 20.41], [1.26, 10.37, 7.09], [-0.0, 8.31, 7.09], [-3.77, 6.21, 8.0], [-0.0, 12.47, 8.0], [-0.0, 11.56, 9.23], [1.26, 10.68, 9.23], [-3.78, 6.23, 10.48], [0.0, 12.45, 10.48], [0.0, 11.57, 11.74], [1.26, 10.68, 11.74], [-3.77, 6.23, 12.99], [0.0, 12.46, 12.99], [0.0, 11.57, 14.25], [1.26, 10.68, 14.25], [-3.77, 6.23, 15.51], [0.0, 12.46, 15.51], [0.0, 11.57, 16.77], [1.26, 10.68, 16.77], [-3.77, 6.23, 18.02], [0.0, 12.46, 18.0], [-0.01, 11.57, 19.28], [1.26, 10.72, 19.3], [-3.76, 6.12, 20.45], [0.02, 12.55, 20.37], [-3.78, 6.81, 7.09], [-0.0, 11.87, 7.09], [3.77, 6.21, 8.0], [2.52, 5.36, 8.0], [2.52, 4.44, 9.23], [-1.26, 10.68, 9.23], [3.77, 6.23, 10.48], [2.52, 5.34, 10.48], [2.52, 4.45, 11.74], [-1.26, 10.68, 11.74], [3.77, 6.23, 12.99], [2.52, 5.34, 12.99], [2.52, 4.45, 14.25], [-1.26, 10.68, 14.25], [3.77, 6.23, 15.51], [2.52, 5.34, 15.51], [2.52, 4.45, 16.77], [-1.26, 10.68, 16.77], [3.77, 6.23, 18.03], [2.52, 5.35, 18.01], [2.52, 4.46, 19.29], [-1.26, 10.73, 19.3], [3.77, 6.11, 20.69], [2.47, 5.43, 20.4], [3.77, 6.81, 7.09], [2.52, 4.76, 7.09], [-1.26, 2.65, 8.0], [2.52, 8.91, 8.0], [2.52, 8.0, 9.23], [3.77, 7.12, 9.23], [-1.26, 2.67, 10.48], [2.52, 8.9, 10.48], [2.52, 8.01, 11.74], [3.77, 7.12, 11.74], [-1.26, 2.67, 12.99], [2.52, 8.9, 12.99], [2.52, 8.01, 14.25], [3.77, 7.12, 14.25], [-1.26, 2.67, 15.51], [2.52, 8.9, 15.51], [2.52, 8.01, 16.77], [3.77, 7.12, 16.77], [-1.25, 2.65, 18.02], [2.52, 8.89, 18.03], [2.52, 7.97, 19.33], [3.77, 7.1, 19.28], [-1.24, 2.55, 20.34], [2.52, 8.99, 20.49], [-1.26, 3.25, 7.09], [2.52, 8.31, 7.09], [0.54, 12.37, 43.39], [3.42, 6.03, 43.11], [-4.19, 7.2, 42.8], [-1.53, 9.27, 42.71], [3.29, 9.17, 42.58], [2.59, 4.15, 42.24], [-0.9, 3.99, 42.19], [-2.83, 4.74, 42.03], [-0.39, 11.51, 41.59], [-0.12, 6.17, 41.32], [4.05, 7.56, 41.59], [-2.25, 7.77, 41.47], [0.78, 9.61, 41.09], [1.1, 2.0, 40.94], [0.9, 6.23, 40.07], [-1.02, 9.05, 40.01], [-1.02, 3.5, 40.11], [1.97, 4.94, 40.17], [1.79, 7.61, 40.04], [1.14, 10.59, 39.23], [0.81, 2.7, 39.01], [-2.24, 4.92, 38.93], [-0.82, 12.23, 38.71], [0.07, 6.12, 38.65], [-0.4, 0.99, 38.43], [-2.76, 7.95, 38.18], [-0.8, 8.63, 37.89], [2.71, 8.4, 37.69], [-1.6, 10.66, 37.55], [-1.51, 3.74, 37.35], [0.83, 12.51, 37.3], [2.95, 6.25, 37.25], [1.11, 5.22, 36.54], [-3.93, 7.27, 36.44], [-2.09, 6.25, 35.75], [0.81, 7.11, 35.7], [3.51, 8.77, 35.64], [-1.59, 8.95, 35.46], [-2.31, 4.08, 35.31], [-0.8, 11.01, 35.09], [2.3, 4.6, 34.77], [-0.38, 4.41, 34.58], [0.01, 13.34, 34.28], [-0.86, 7.39, 34.29], [2.8, 7.6, 34.06], [0.82, 2.64, 33.95], [1.09, 8.99, 33.78], [-4.07, 6.25, 32.92], [-1.03, 1.94, 32.93], [-1.03, 10.56, 32.93], [-3.08, 4.93, 32.92], [-3.17, 7.63, 32.92], [1.1, 3.49, 32.06], [0.8, 9.86, 31.9], [2.78, 4.91, 31.78], [-0.87, 5.11, 31.58], [0.01, 13.33, 31.58], [-0.38, 8.1, 31.26], [2.3, 7.91, 31.07], [-0.8, 1.51, 30.75], [-2.32, 8.4, 30.55], [-1.6, 3.54, 30.41], [-1.51, 10.86, 30.21], [0.83, 5.39, 30.17], [-2.09, 6.25, 30.11], [1.11, 12.33, 29.41], [1.11, 7.27, 29.31], [2.95, 6.25, 28.61], [-4.22, 7.11, 28.56], [-1.53, 8.77, 28.5], [3.45, 8.95, 28.32], [2.73, 4.08, 28.17], [-0.8, 3.89, 27.95], [-2.74, 4.58, 27.65], [-0.42, 11.49, 27.33], [-0.01, 6.22, 27.26], [4.13, 7.4, 27.13], [-2.29, 7.58, 26.94], [0.88, 9.71, 26.9], [1.18, 1.96, 26.6], [0.9, 6.26, 25.89], [-0.88, 8.92, 25.86], [-1.0, 3.43, 25.81], [1.8, 4.87, 25.85], [1.88, 7.58, 25.94], [1.05, 10.59, 24.99], [0.88, 2.97, 24.79], [-2.19, 4.82, 24.48], [-0.71, 11.96, 24.6], [-0.07, 6.29, 24.58], [-0.48, 1.05, 23.98], [-2.65, 7.76, 24.17], [-0.74, 8.48, 23.78], [2.7, 8.6, 23.03], [-1.64, 10.48, 23.57], [-1.63, 3.48, 22.99], [0.87, 12.55, 23.28], [3.82, 6.81, 21.85], [-4.06, 7.41, 22.52]], "largest_force_eV_per_A": 0.212}, "notes_on_the_results": {"warnings": ["Alone, the slab of C has states deep in its gap, as a face that isn't fully reconstructed does. Its bare levels, the dipole and the work may therefore be far from a real surface's, and so may the line-up where the crystals hardly bond.", "Bi₁₂SiO₂₀'s bare levels, and so the dipole, are those of its partly filled plane, and may be far from a real surface's. So may the line-up, where the crystals hardly bond.", "The joined cell has next to no gap in r²SCAN, so the offsets depend on how the states there are filled.", "The joined cell has rearranged, moving an atom of O in Bi₁₂SiO₂₀ by 1.5 Å, and another search could end elsewhere.", "The comparison with measurements had no search of the whole zone, and took every spin–orbit shift from r²SCAN, so it doesn't test how the edges of Bi₁₂SiO₂₀ are found here."], "why_null": "Values of bare_ionisation_energy_eV, bare_electron_affinity_eV, valence_offset_eV, conduction_offset_eV, work_of_separation_J_per_m2, interface_dipole_eV and alignment that aren't known to be sound are left out."}, "run_times": ["structure search with the learned potential PET-MAD and D3 (291 atoms): 1,365 s on 16 vCPUs (AMD EPYC).", "r²SCAN+rVV10 potentials and edges of a bulk crystal in our DFT code, 2 runs (2 to 33 atoms): 7 to 11 s each on 16 vCPUs (AMD EPYC).", "HSE06 band edges of a bulk crystal in our DFT code (2 atoms): 4 s on 16 vCPUs (AMD EPYC).", "HSE06 band edges of a bulk crystal in our DFT code (33 atoms): 18 s on 60 vCPUs (AMD EPYC).", "r²SCAN+rVV10 relaxation of a slab in our DFT code, 3 runs (99 to 291 atoms): 95 to 1,491 s each on 16 vCPUs (AMD EPYC).", "r²SCAN+rVV10 single point of a slab in our DFT code (291 atoms): 224 s on 60 vCPUs (Intel Xeon).", "r²SCAN+rVV10 single point of a slab in our DFT code, 2 runs (99 to 192 atoms): 71 to 148 s each on 16 vCPUs (AMD EPYC).", "HSE06 band edges of C, at listed points and over the zone, in our DFT code (2 atoms): 6 s on 16 vCPUs (AMD EPYC).", "HSE06 band edges of Bi₁₂SiO₂₀, at listed points and over the zone, in our DFT code (33 atoms): 38 s on 16 vCPUs (AMD EPYC).", "HSE06 band edges of Bi₁₂SiO₂₀ over the zone, without and with spin–orbit coupling, each started from r²SCAN, in our DFT code (33 atoms): 369 s on 16 vCPUs (Intel Xeon)."]}